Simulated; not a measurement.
{"formula": "K2Ac2IrO7", "space_group": "R-3c", "property": "magnetic ground state among collinear orders", "method": {"name": "r²SCAN", "program": "dft", "known_error": "On insulators without a U in our tests, it told rightly whether a magnet has a net moment or is an antiferromagnet in 124 of 135, missed measured ordered moments by 0.4 μB on average, and gave an order to 9 of 22 that really have none."}, "notes": ["The moments are spins alone, and a site's is that within a sphere whose radius is about 0.4 of its atom's shortest bond. That holds only a third to three quarters of a 4d or 5d ion's spin.", "A label such as O2 counts that element's sites, in the structure's order.", "The values with spin–orbit coupling rest on a further run, with no atom moved and the spins started along c. All the others leave it out.", "With spin–orbit coupling a gap in r²SCAN is usually too narrow, so it needn't be nearer the real one than the gap without.", "The magnetic orders were compared without spin–orbit coupling, which is strong on Ir, and can change which is lowest."], "caution": "Some of these results are doubtful; see the notes after them.", "values": {"magnetic_order": "antiferromagnetic", "kind_of_order_is_decided_in_this_method": true, "net_moment_μB_per_formula_unit": 0.0, "site_moments_μB": {"Ir": [1.14, -1.14], "O2": [0.17, -0.17]}, "with_spin_orbit": {"sizes_of_spin_moments_μB": {"Ir": 1.09, "O": {"from": 0.0, "to": 0.17}}}, "without_it_on_the_same_k_points": {"sizes_of_spin_moments_μB": {"Ir": 1.14, "O": {"from": 0.0, "to": 0.17}}}, "list_of_orders": [{"order": "the ground state's order (spins opposed in 2/3 of the Ir–Ir pairs at 5.76 Å and 1/3 at 7.41 Å)", "energy_meV_per_magnetic_atom": -25}, {"order": "spins opposed in 2/3 of the Ir–Ir pairs at 5.76 Å and half at 7.41 Å", "energy_meV_per_magnetic_atom": -24}, {"order": "spins opposed in 2/3 of the Ir–Ir pairs at 5.76 Å and 2/3 at 7.41 Å", "energy_meV_per_magnetic_atom": -24}, {"order": "spins opposed in none of the Ir–Ir pairs at 5.76 Å and all at 7.41 Å", "energy_meV_per_magnetic_atom": -1.3}, {"order": "parallel spins", "energy_meV_per_magnetic_atom": 0}]}, "structure": {"cell": {"a": 5.761, "c": 39.7}, "sites": [["K", "12c", 0, 0, 0.0867], ["Ac", "12c", 0, 0, 0.1916], ["Ir", "6b", 0, 0, 0], ["O", "6a", 0, 0, 0.25], ["O", "36f", 0.0159, 0.466, 0.194]], "relaxed_in": "r²SCAN", "starting_structure": "a guess, made by putting other elements into another crystal's structure, and relaxing or resizing it with learned potentials"}, "ground_state": {"method": "r²SCAN", "program": "dft", "energy_above_hull_meV_per_atom": 0}, "notes_on_the_results": {"notes": ["By their coarse meshes of k-points, the list's energies can be several meV off.", "Spins are opposed in 2/3 of the Ir–Ir pairs at 5.76 Å and in 1/3 at 7.41 Å. The spins form alternating (012) layers, 4.8 Å apart.", "This is the lowest state found from seven collinear starts. The list's distances and energies, per Ir, are from rougher runs with fewer k-points, on the structure relaxed from parallel spins. With the full k-points, and relaxed only where that promised a gain, this state lies 25 meV per Ir below parallel spins. Relaxing this order promised next to no gain, so its structure is the one to which the parallel start relaxed. The list leaves out further states, from −0.6 up.", "The ground state's band edges weren't searched for again with spin–orbit coupling, so its gap with that may be too wide.", "Without a U, the gap in r²SCAN of a compound with moments on an open d shell can be several times too narrow."]}}